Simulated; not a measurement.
{"series": "added HX (3.8 per nm², or 1 for each (1×1) cell of the unreconstructed face), on hydroxylated monoclinic HfO₂(001), with 7.6 bridging OH per nm²", "what_changes": "the halogen X", "about": "These values are gathered from the members' own records, and the series may have further members that aren't given here. A pair of members is compared in the methods that have both. The methods disagree on it if two put it in opposite orders, each by more than any stated margin, and it's otherwise too close to tell if one is within that margin. Signs are counted likewise. A percentage is null where the mean size is within the margin. Agreement between methods doesn't show that they're right.", "quantities": [{"quantity": "the mean energy of HX(g) → HX(surface, split or whole), in eV", "methods_and_checks": ["r²SCAN+rVV10, on the lowest structures that a search on learned potentials and DFT's relaxations found. A mean or a change counts from the starting surface. RPBE, rev-vdW-DF2 and HSE06 are single points on the r²SCAN+rVV10 structures and lattice, and of those only rev-vdW-DF2 has dispersion. The cell keeps the untreated lattice, so a modified layer can be strained. Energies have no zero-point, thermal or spin–orbit terms, and none is a barrier. These values haven't been checked against measurements."], "members": [{"member": "F", "note": "The added atoms lie on the surface, and break none of its back bonds. Still whole: 0 of the 4 HF.", "r²SCAN+rVV10": -1.67, "RPBE": -0.9, "rev-vdW-DF2": -1.41, "HSE06": -1.36}, {"member": "Cl", "note": "The added atoms lie on the surface, and break none of its back bonds. Still whole: 0 of the 4 HCl.", "r²SCAN+rVV10": -1.6, "RPBE": -0.7, "rev-vdW-DF2": -1.34, "HSE06": -1.26}], "agreement": {"margin": 0.03, "all methods": {"on_each_member's_sign": {"agree": 2, "disagree": 0}, "on_each_pair's_order": {"agree": 1, "disagree": 0}}, "RPBE against r²SCAN+rVV10": {"on_each_member's_sign": {"agree": 2, "disagree": 0}, "on_each_pair's_order": {"agree": 1, "disagree": 0}, "mean_difference": 0.835, "mean_absolute_difference_as_percent_of_the_mean_size": 51.1, "mean_absolute_difference_in_changes_between_members_as_percent_of_their_mean_size": 185.7}, "rev-vdW-DF2 against r²SCAN+rVV10": {"on_each_member's_sign": {"agree": 2, "disagree": 0}, "on_each_pair's_order": {"agree": 1, "disagree": 0}, "mean_difference": 0.26, "mean_absolute_difference_as_percent_of_the_mean_size": 15.9, "mean_absolute_difference_in_changes_between_members_as_percent_of_their_mean_size": 0.0}, "HSE06 against r²SCAN+rVV10": {"on_each_member's_sign": {"agree": 2, "disagree": 0}, "on_each_pair's_order": {"agree": 1, "disagree": 0}, "mean_difference": 0.325, "mean_absolute_difference_as_percent_of_the_mean_size": 19.9, "mean_absolute_difference_in_changes_between_members_as_percent_of_their_mean_size": 42.9}}}, {"quantity": "the rise of the vacuum level over the slab's inside, in eV", "methods_and_checks": ["r²SCAN+rVV10, on the lowest structures that a search on learned potentials and DFT's relaxations found. A mean or a change counts from the starting surface. RPBE, rev-vdW-DF2 and HSE06 are single points on the r²SCAN+rVV10 structures and lattice, and of those only rev-vdW-DF2 has dispersion. The cell keeps the untreated lattice, so a modified layer can be strained. Energies have no zero-point, thermal or spin–orbit terms, and none is a barrier. These values haven't been checked against measurements."], "members": [{"member": "F", "r²SCAN+rVV10": 0.19, "RPBE": 0.22, "rev-vdW-DF2": 0.17, "HSE06": 0.23}, {"member": "Cl", "r²SCAN+rVV10": 1.19, "RPBE": 1.22, "rev-vdW-DF2": 1.13, "HSE06": 1.21}], "agreement": {"margin": 0.03, "all methods": {"on_each_member's_sign": {"agree": 2, "disagree": 0}, "on_each_pair's_order": {"agree": 1, "disagree": 0}}, "RPBE against r²SCAN+rVV10": {"on_each_member's_sign": {"agree": 2, "disagree": 0}, "on_each_pair's_order": {"agree": 1, "disagree": 0}, "mean_difference": 0.03, "mean_absolute_difference_as_percent_of_the_mean_size": 4.3, "mean_absolute_difference_in_changes_between_members_as_percent_of_their_mean_size": 0.0}, "rev-vdW-DF2 against r²SCAN+rVV10": {"on_each_member's_sign": {"agree": 2, "disagree": 0}, "on_each_pair's_order": {"agree": 1, "disagree": 0}, "mean_difference": -0.04, "mean_absolute_difference_as_percent_of_the_mean_size": 5.8, "mean_absolute_difference_in_changes_between_members_as_percent_of_their_mean_size": 4.0}, "HSE06 against r²SCAN+rVV10": {"on_each_member's_sign": {"agree": 2, "disagree": 0}, "on_each_pair's_order": {"agree": 1, "disagree": 0}, "mean_difference": 0.03, "mean_absolute_difference_as_percent_of_the_mean_size": 4.3, "mean_absolute_difference_in_changes_between_members_as_percent_of_their_mean_size": 2.0}}}, {"quantity": "the energy to take off H₂O(g), in eV", "methods_and_checks": ["r²SCAN+rVV10. Each value is one local removal from the lowest structure that a search found, with ligands from within 5 Å. What stays behind was only relaxed, so a value is an upper bound, and can jump by several eV between members with the atom that was within reach and how well its hole heals. All the methods share those structures, so their agreement doesn't make such a jump a trend in etching. None has been checked against a measurement. RPBE, rev-vdW-DF2 and HSE06 are single points on the r²SCAN+rVV10 structures and lattice, and of those only rev-vdW-DF2 has dispersion. The cell keeps the untreated lattice, so a modified layer can be strained. Energies have no zero-point, thermal or spin–orbit terms, and none is a barrier."], "members": [{"member": "F", "note": "Bonds cut: 2 Hf–O and 1 O–H. It had 1 of its 2 ligands, and took 1 from other atoms.", "r²SCAN+rVV10": 1.49, "RPBE": 0.59, "rev-vdW-DF2": 1.23, "HSE06": 1.17}, {"member": "Cl", "note": "Bonds cut: 2 Hf–O and 1 O–H. It had 1 of its 2 ligands, and took 1 from other atoms.", "r²SCAN+rVV10": 1.73, "RPBE": 0.43, "rev-vdW-DF2": 1.37, "HSE06": 1.27}], "agreement": {"margin": 0.03, "all methods": {"on_each_member's_sign": {"agree": 2, "disagree": 0}, "on_each_pair's_order": {"agree": 0, "disagree": 1}}, "RPBE against r²SCAN+rVV10": {"on_each_member's_sign": {"agree": 2, "disagree": 0}, "on_each_pair's_order": {"agree": 0, "disagree": 1}, "mean_difference": -1.1, "mean_absolute_difference_as_percent_of_the_mean_size": 68.3, "mean_absolute_difference_in_changes_between_members_as_percent_of_their_mean_size": 166.7}, "rev-vdW-DF2 against r²SCAN+rVV10": {"on_each_member's_sign": {"agree": 2, "disagree": 0}, "on_each_pair's_order": {"agree": 1, "disagree": 0}, "mean_difference": -0.31, "mean_absolute_difference_as_percent_of_the_mean_size": 19.3, "mean_absolute_difference_in_changes_between_members_as_percent_of_their_mean_size": 41.7}, "HSE06 against r²SCAN+rVV10": {"on_each_member's_sign": {"agree": 2, "disagree": 0}, "on_each_pair's_order": {"agree": 1, "disagree": 0}, "mean_difference": -0.39, "mean_absolute_difference_as_percent_of_the_mean_size": 24.2, "mean_absolute_difference_in_changes_between_members_as_percent_of_their_mean_size": 58.3}}}]}